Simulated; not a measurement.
{"formula": "Mn3C", "space_group": "P6_322", "property": "orbital make-up of the electronic states", "method": {"name": "r²SCAN, with Löwdin's projections of the states", "program": "our DFT code", "known_error": "In our tests on 61 crystals, our DFT code and VASP agreed within 0.05 eV on a centre and 1 point on a share nine times in ten, but another choice of orbitals often changes a share by 10 to 60% of itself, and typically moves a centre by 0.1 eV, or by 0.3 for an early metal's d and 0.7 for a metal's p."}, "notes": ["Our DFT code projects the states on free atoms' orbitals, made orthogonal by Löwdin's method, and our own script averages over energy, so counts and shares are approximate.", "A shell's centre is the mean energy of the middle 80% of its filled states, over all its element's atoms, and its marks are the means around their 10% and 90% points. Its count includes its share of the bonds, so a formally empty shell has one too.", "Energies are from the Fermi level, and states are counted down to −12 eV, or −17 for C 2p. A shell may have gaps between its marks, so its centre is a mean and needn't be a level. Weight in a distant band can pull a mark far out, and the centre too.", "Densities of states are of both spins, and are converged to about 5%, except beside narrow peaks and in dips. Those at the Fermi level are averaged over about 0.1 eV, so beside a steep edge they take in its tail.", "The rest of the states lies in shells that aren't named, such as most elements' outer s, or in no orbital, as between the atoms. Most metals' empty p shells aren't projected on, so their neighbours' counts and shares take in part of that weight.", "The remaining notes are on the crystal's structure and ground state.", "r²SCAN can give a metal moments that are too large, or that the real one lacks, and can choose the wrong order."], "caution": "The crystal's structure or ground state is in some doubt; see the notes after the results.", "values": {"filled_shells": {"Mn 3d": {"electrons_per_atom": 5.6, "centre_eV": -2.97, "lower_mark_eV": -5.1, "upper_mark_eV": -0.9}, "C 2p": {"electrons_per_atom": 3.7, "centre_eV": -4.74, "lower_mark_eV": -6.5, "upper_mark_eV": -1.5}}, "states_at_the_fermi_level_per_eV_per_atom": 0.73, "mean_states_per_eV_per_atom_in_ranges_from_the_fermi_level": {"−1.5 to 0 eV": 0.62, "−0.3 to 0 eV": 0.56, "0 to 0.3 eV": 0.74, "0 to 1.5 eV": 0.76}, "shares_at_the_fermi_level_percent": {"Mn 3d": 82, "C 2p": 4, "the rest": 13}, "states_at_the_fermi_level_per_eV_per_atom_of_its_element": {"Mn 3d": 0.8, "C 2p": 0.13}}, "structure": {"cell": {"a": 4.903, "c": 4.511}, "sites": [["Mn", "6g", 0.3278, 0, 0], ["C", "2c", "1/3", "2/3", 0.25]], "relaxed_in": "r²SCAN", "starting_structure": "a guess, made by putting other elements into another crystal's structure, and relaxing or resizing it with learned potentials"}, "ground_state": {"method": "r²SCAN", "program": "our DFT code", "energy_above_hull_meV_per_atom": 60, "magnetic_order": "antiferromagnetic"}, "notes_on_the_results": {"notes": ["Within 1.5 eV of the Fermi level the density of states, per eV and atom and averaged over about 0.1 eV, is highest (1.03) at +1.20 eV. Within 1.5 eV of the Fermi level it is lowest (0.52) at +0.35 eV.", "The remaining notes are on the crystal's structure and ground state.", "In its magnetic order, a distortion strains the crystal by up to 1.7% and shifts atoms by up to 0.08 Å, which is averaged out in the structure that is given."]}, "run_times": {"this_property": ["Our DFT code, r²SCAN single point with density of states (16 atoms, 256 k-points, 1,680-point k-mesh for the density of states, spin-polarised): 2.0 min on 16 vCPUs (AMD EPYC)."]}}